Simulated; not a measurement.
{"formula": "Ba7Pd(BO3)6", "space_group": "R-3", "property": "lattice thermal conductivity", "of": {"temperature_K": 300}, "method": {"name": "the phonons' Boltzmann equation with three-phonon, four-phonon and isotope scattering, and wave-like tunnelling between branches, on forces from r²SCAN", "program": "The DFT code, phono3py 4.13 and FourPhonon 1.3, with our own scripts for the force constants", "known_error": "In our test of r²SCAN near 300 K on 44 crystals that are bonded in three dimensions, it lay typically 13% above single crystals' measured values and 50% above polycrystals', and one in ten was off by a factor of 2."}, "notes": ["The crystal is taken as perfectly ordered, and any mixing of its elements on one kind of site, as in a solid solution, would usually lower the conductivity, and greatly if their masses differ widely.", "The conductivity is a mean over directions, for the perfect lattice as it is at 0 K, whether or not that survives to this temperature.", "The force constants were fitted to the forces in 48 randomly displaced supercells, with Born charges found by perturbation theory with r²SCAN.", "The strongest bonds set the cubic forces' share, which says little of a loosely held atom.", "The carriers' medians are weighted by the heat that each mode carries, and that of the free path needn't be the product of the other two. These medians follow whichever modes still carry the heat, so more scattering can raise them.", "Branches are counted from the lowest at each wavevector.", "The phonons' mesh has 135 wavevectors, and a listed mode's share of the heat is that of all its equivalent wavevectors together. The modes nearest Γ also stand for the longer waves that the mesh misses, so their shares, and those of the lowest frequencies, depend on the mesh.", "Tunnelling between branches is in the conductivity, and is left out of the shares of the heat and of the medians.", "An element's sites are numbered in the order in which the structure lists them.", "Wavevectors q are in the reciprocal axes of the conventional cell.", "The remaining notes are on the crystal's structure and ground state.", "In our tests on compounds of Rh, Ir, Pd, Pt or Au with oxygen or a halogen, the gap in r²SCAN was typically 30 to 50% narrower than HSE06's, which may itself be too wide."], "structure": {"cell": {"a": 13.068, "c": 9.537}, "sites": [["Ba", "3a", 0, 0, 0], ["Ba", "18f", 0.0365, 0.4678, 0.2994], ["Pd", "3b", 0, 0, 0.5], ["B", "18f", 0.057, 0.1881, 0.2545], ["O", "18f", 0.0096, 0.254, 0.2056], ["O", "18f", 0.0278, 0.1485, 0.3949], ["O", "18f", 0.0345, 0.866, 0.179]], "relaxed_in": "r²SCAN", "starting_structure": "a guess, made by putting other elements into another crystal's structure, and relaxing or resizing it with learned potentials"}, "values": {"conductivity_W_per_m_K": 1.4, "conductivity_by_axis_W_per_m_K": {"a": 1.3, "b": 1.3, "c": 1.5}, "isotopically_pure_conductivity_W_per_m_K": 1.4, "conductivity_in_100_nm_grains_W_per_m_K": 1.2, "conductivity_by_axis_within_one_100_nm_grain_W_per_m_K": {"a": 1.1, "b": 1.1, "c": 1.2}, "frequency_below_which_heat_is_carried_in_100_nm_grains_cm-1": {"50%": 41, "90%": 122}, "percent_of_heat_by_the_lowest_three_branches_in_100_nm_grains": 68, "lattice_thermal_diffusivity_mm2_per_s": 0.71, "isochoric_heat_capacity_MJ_per_m3_K": 1.96, "heat_carriers": {"median_free_path_nm": 20, "median_speed_km_per_s": 2.0, "median_lifetime_ps": 9.3, "percent_of_heat_capacity_that_carries_half_the_heat": 0.6}, "frequency_below_which_heat_is_carried_cm-1": {"50%": 39, "90%": 103}, "percent_of_heat_by_frequency_cm-1": {"0 to 40": 50, "40 to 60": 27, "60 to 80": 7, "80 to 100": 5, "100 to 120": 3, "120 to 140": 2, "140 to 160": 1, "160 to 180": 1, "over 180": 5}, "percent_of_heat_by_branch": {"1": 30, "2": 26, "3": 19, "4": 3, "5": 1, "6": 1, "7 to 96": 21}, "modes_that_carry_the_most_heat": [{"branch": 3, "at": "q = (1/3, 0, 0)", "equivalent_wavevectors": 6, "frequency_cm-1": 42, "speed_km_per_s": 3.7, "lifetime_ps": 9.4, "percent_of_heat": 9.3}, {"branch": 1, "at": "q = (1/3, 0, 0)", "equivalent_wavevectors": 6, "frequency_cm-1": 23, "speed_km_per_s": 2.2, "lifetime_ps": 20, "percent_of_heat": 6.8}, {"branch": 2, "at": "q = (1/3, 0, 0)", "equivalent_wavevectors": 6, "frequency_cm-1": 24, "speed_km_per_s": 2.4, "lifetime_ps": 15, "percent_of_heat": 5.9}, {"branch": 1, "at": "q = (0, 1/3, 1/5)", "equivalent_wavevectors": 6, "frequency_cm-1": 27, "speed_km_per_s": 2.1, "lifetime_ps": 24, "percent_of_heat": 5.8}, {"branch": 3, "at": "q = (0, 0, 1/5)", "equivalent_wavevectors": 2, "frequency_cm-1": 35, "speed_km_per_s": 4.6, "lifetime_ps": 16, "percent_of_heat": 5.5}, {"branch": 2, "at": "q = (0, 1/3, 1/5)", "equivalent_wavevectors": 6, "frequency_cm-1": 29, "speed_km_per_s": 2.1, "lifetime_ps": 19, "percent_of_heat": 4.9}, {"branch": 1, "at": "q = (1/3, 0, 1/5)", "equivalent_wavevectors": 6, "frequency_cm-1": 27, "speed_km_per_s": 2.0, "lifetime_ps": 16, "percent_of_heat": 3.5}, {"branch": 2, "at": "q = (1/3, 0, 1/5)", "equivalent_wavevectors": 6, "frequency_cm-1": 28, "speed_km_per_s": 2.2, "lifetime_ps": 10, "percent_of_heat": 2.8}], "heat_capacity_weighted_anharmonic_linewidth_percent_of_frequency": 2.8, "cubic_forces_at_classical_thermal_displacements_percent_of_harmonic": 14, "four_phonon_percent_of_heat_carrying_phonons_scattering": 10, "tunnelling_percent_of_conductivity": 22}, "ground_state": {"method": "r²SCAN", "program": "dft", "energy_above_hull_meV_per_atom": 0, "magnetic_order": "none"}, "notes_on_the_results": {"notes": ["The conductivity would be 9% higher without four-phonon scattering, and unchanged in the relaxation-time approximation.", "Our own correction for the longest sound waves, which phono3py's mesh samples poorly, gives 16% of the conductivity.", "The grains' walls are taken to scatter every phonon. The conductivity in grains includes 0.30 W/(m K) of tunnelling, which was calculated again with the walls' scattering added to the modes' widths. The values by axis within one grain include tunnelling.", "Tunnelling isn't calculated again for the mean values without four-phonon scattering and with one isotope of each element, but is held at 0.30 W/(m K).", "By the fitted force constants, the lowest optical mode at Γ is 61 cm⁻¹, moving the atoms mostly perpendicular to c, with 88% of its kinetic energy on Ba (48% on Ba2 and 41% on Ba1); and the lowest mode of the waves that double the cell, at q = (1/2, 0, 1/2), is 45 cm⁻¹, moving the atoms mostly perpendicular to c, with 91% of its kinetic energy on Ba (62% on Ba2 and 29% on Ba1). A mode can be low because its atoms are heavy, so these shares needn't show which atom is held most loosely.", "A separate calculation of its harmonic spectrum, by frozen waves, found no imaginary mode at its own wavevectors."]}, "run_times": {"this_property": ["Drawing of randomly displaced supercells: 3 s on 4 vCPUs (AMD EPYC).", "r²SCAN single point, 52 runs: from 8 s (96 atoms, 4 k-points) to 71 s (160 atoms, 12 k-points) on 16 vCPUs, summing to 24 min.", "r²SCAN DFPT permittivity and Born charges with their ground state (32 atoms, 28 k-points, further k-points of its own for the field's response): 34 s on 16 vCPUs (AMD EPYC).", "phono3py and FourPhonon, phonon Boltzmann transport with three-phonon scattering and randomly sampled four-phonon processes, after a fit of force constants to given forces (32 atoms, 135 three-phonon q-points): 6.0 min on 16 vCPUs (AMD EPYC).", "Together these used 8.1 vCPU-hours."]}}